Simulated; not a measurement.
{"material": "Pbcn MgNb₂O₆(110) on I4₁/a CaZnF₄(001)", "family": "junctions of semiconductors and insulators", "design": {"substrate": "CaZnF4", "film": "MgNb2O6", "fit": 1}, "method": "One abrupt interface between two stoichiometric slabs in vacuum, at 0 K, with the film strained to the substrate. Indices are on the axes of each space group's standard setting. Each crystal was relaxed beforehand in r²SCAN+rVV10 in VASP. The learned potential PET-MAD ranked its faces and endings, and with D3 chose the arrangement, and but for magnetic metals and some other magnets set the film's thinning and inner displacements and each slab's far face, which DFT holds as they are. r²SCAN+rVV10 in our DFT code (PAW, 480 eV, dipole correction) relaxed up to 6 Å on each side of the interface, and the same atoms of each slab alone, for up to three pairs of endings. The values are those of the pair with the highest work of separation less the cost of its two cuts, which is the potential's less what the bare slabs gain in DFT. Band edges are those of the unstrained bulk crystals in HSE06, plus any spin–orbit shift from r²SCAN in VASP, lined up by the atoms' potentials in each slab's middle, and followed to the interface along any field there.", "check_against_measurements": {"summary": "The valence offsets were compared with published measurements on 103 pairs, whatever face was measured, and the conduction offsets on 40, many of them derived from measured gaps. They were 0.91 and 0.93 eV off (root mean square). Half of the valence offsets were within 0.38 eV, but 19 missed by over 1 eV, and the worst by 3.9 eV. Sorted afterwards, those with a face that is said to be made neutral by a partly filled plane, or with a warning of a field, did no better than predicting no change, and those with a gap of over 6 eV were about 1.2 eV off. The work and the dipole are unchecked. About a fifth of the library was added after this comparison: most of its magnets, ordered alloys and semimetals, every crystal of over 24 atoms, and those with Pr, Nd or a noble gas.", "properties": {"valence offset": {"bar": "missed, with a mean error in a change of 0.92 eV, against a bar of 0.35 and 1.76 for predicting no change", "least_change_taken_as_resolved": "0.95 eV"}, "conduction offset": {"bar": "missed, with a mean error in a change of 0.70 eV, against a bar of 0.35 and 1.42 for predicting no change", "least_change_taken_as_resolved": "0.95 eV"}}}, "known_limit": "Our DFT code often warns that a k-mesh, which is shifted off Γ, lacks the crystal's symmetry. For 107 bulk crystals with that warning, the HSE06 gaps were within 0.1 eV of VASP's. Its effect on the slabs is untested.", "warnings": ["Only those faces of MgNb₂O₆ that have small cells were tried, so it may have one of lower energy.", "Nothing tests how far the two crystals would react in time, or whether this interface could be grown. Other faces, endings or oxygen contents can give very different values."], "caution": "Some of these results are doubtful; see the notes after them.", "substrate": {"formula": "CaZnF4", "space_group": "I4_1/a", "lattice_lengths_A": [5.239, 5.239, 10.921], "face": "(001)", "cells_in_the_ending": 1, "outer_planes_before_relaxing": "F₂, CaZn at 1.0 Å, F₂ at 2.0 Å, F₂ at 2.7 Å", "on_the_relaxed_bare_face": "each element's outermost atom lies at a depth of 0.0 Å for F, 0.8 Å for Zn and 1.0 Å for Ca", "hse06_gap_eV": 7.82, "r2scan_rvv10_gap_without_spin_orbit_coupling_eV": 6.02, "spin_orbit_coupling_included": true, "bare_ionisation_energy_eV": 10.41, "bare_electron_affinity_eV": 2.58}, "film": {"formula": "MgNb2O6", "space_group": "Pbcn", "lattice_lengths_A": [14.157, 5.684, 5.014], "face": "(110)", "cells_in_the_ending": 1, "outer_planes_before_relaxing": "O₂, Mg₂Nb₂O₂ at 0.6 Å, O₂ at 0.8 Å, O₂ at 1.4 Å", "on_the_relaxed_bare_face": "each element's outermost atom lies at a depth of 0.0 Å for O, 0.9 Å for Nb and 1.0 Å for Mg", "note": "The lattice lengths are the unstrained crystal's, and the bare levels the strained film's.", "hse06_gap_eV": 5.18, "r2scan_rvv10_gap_without_spin_orbit_coupling_eV": 4.09, "spin_orbit_coupling_included": true, "bare_ionisation_energy_eV": 8.46, "bare_electron_affinity_eV": 3.28}, "fit": "1 cell of MgNb₂O₆(110) on 3 of CaZnF₄(001), with [001] along [100], in 82.4 Å² and 270 atoms; the film is strained by +4.5% and +3.0% in the plane and −2.7% along its normal", "values": {"valence_offset_eV": 1.72, "conduction_offset_eV": -0.92, "work_of_separation_J_per_m2": 1.15, "shortest_distance_across_A": 1.93, "interface_dipole_eV": -0.23, "alignment": "straddling (type I), with the lower conduction edge in MgNb₂O₆ and the higher valence edge in MgNb₂O₆"}, "standard_errors": {}, "definitions": {"valence_offset_eV": "The film's valence edge less the substrate's.", "conduction_offset_eV": "The film's conduction edge less the substrate's.", "work_of_separation_J_per_m2": "The energy to part the interface into two relaxed slabs, with the film still strained.", "shortest_distance_across_A": "The shortest distance between an atom of the substrate and one of the film.", "interface_dipole_eV": "How far joining raises the film's levels against the substrate's, from where a common vacuum level puts them."}, "search": ["the learned potential PET-MAD, with D3's dispersion, relaxed 32 placings, and has a work of separation of 1.17 J/m² for this one", "CaZnF₄ ends, before relaxing and in one cell of its face, in F₂, CaZn at 1.0 Å, F₂ at 2.0 Å, F₂ at 2.7 Å", "MgNb₂O₆ ends, before relaxing and in one cell of its face, in O₂, Mg₂Nb₂O₂ at 0.6 Å, O₂ at 0.8 Å, O₂ at 1.4 Å"], "other_endings": [], "bonding": "shortest distance across 1.93 Å (O–Zn, the film's atom first); contacts within 1.17 times their covalent radii and 0.7 Å of both atoms' shortest: O–Zn 2.4 per nm² at 1.93–2.03 Å, Mg–F 4.9 per nm² at 1.96–2.11 Å, Nb–F 2.4 per nm² at 2.04 Å, O–Ca 3.6 per nm² at 2.33–2.60 Å", "structure": {"cell_A": [[5.239, 0.0, 0.0], [0.0, 15.718, 0.0], [0.0, 0.0, 53.76]], "symbols": "F F Ca Zn F F F F Ca Zn F F F F Ca Zn F F F F Ca Zn F F F F Ca Zn F F F F Ca Zn F F F F Ca Zn F F F F Ca Zn F F F F Ca Zn F F F F Ca Zn F F F F Ca Zn F F F F Ca Zn F F F F Ca Zn F F F F Ca Zn F F F F Ca Zn F F F F Ca Zn F F F F Ca Zn F F F F Ca Zn F F F F Ca Zn F F F F Ca Zn F F F F Ca Zn F F O O O O Nb Nb Mg Mg O O O O O O Nb Nb O O O O Nb Nb O O O O O O Mg Mg Nb Nb O O O O O O O O Nb Nb Mg Mg O O O O O O Nb Nb O O O O Nb Nb O O O O O O Mg Mg Nb Nb O O O O O O O O Nb Nb Mg Mg O O O O O O Nb Nb O O O O Nb Nb O O O O O O Mg Mg Nb Nb O O O O O O O O Nb Nb Mg Mg O O O O O O Nb Nb O O O O Nb Nb O O O O O O Mg Mg Nb Nb O O O O", "substrate_atoms": 126, "positions_from_the_learned_potential_A": [[4.13, 3.94, 7.26], [1.11, 1.3, 7.26], [2.62, 2.62, 8.26], [5.24, 0.0, 8.06], [3.88, 0.94, 9.11], [1.35, 4.3, 9.11], [1.39, 1.71, 10.02], [3.85, 3.54, 10.01], [2.62, 0.0, 10.92], [5.24, 2.62, 10.97], [0.95, 4.0, 11.93], [4.29, 1.24, 11.93], [1.66, 1.27, 12.69], [3.57, 3.97, 12.69], [0.0, 0.0, 13.69], [2.62, 2.62, 13.69], [1.27, 3.57, 14.69], [3.97, 1.66, 14.69], [3.97, 4.28, 15.42], [1.27, 0.95, 15.42], [0.0, 2.62, 16.42], [2.62, 0.0, 16.42], [3.57, 1.35, 17.42], [1.66, 3.89, 17.42], [4.28, 3.89, 18.15], [0.95, 1.35, 18.15], [2.62, 2.62, 19.15], [0.0, 0.0, 19.15], [3.89, 0.95, 20.15], [1.35, 4.28, 20.15], [1.36, 1.65, 21.05], [3.79, 3.48, 21.0], [2.66, 15.63, 21.88], [5.18, 2.52, 22.0], [0.51, 4.23, 22.68], [4.11, 1.25, 22.98], [1.26, 1.93, 24.12], [2.98, 4.25, 23.9], [5.17, 0.22, 24.76], [2.43, 2.97, 25.33], [4.73, 3.88, 25.74], [3.38, 1.33, 25.84], [4.13, 9.18, 7.26], [1.11, 6.54, 7.26], [2.62, 7.86, 8.26], [5.24, 5.24, 8.06], [3.88, 6.18, 9.11], [1.35, 9.54, 9.11], [1.39, 6.95, 10.02], [3.85, 8.78, 10.01], [2.62, 5.24, 10.92], [5.24, 7.86, 10.97], [0.95, 9.24, 11.93], [4.29, 6.48, 11.93], [1.66, 6.51, 12.69], [3.57, 9.21, 12.69], [0.0, 5.24, 13.69], [2.62, 7.86, 13.69], [1.27, 8.81, 14.69], [3.97, 6.9, 14.69], [3.97, 9.52, 15.42], [1.27, 6.19, 15.42], [0.0, 7.86, 16.42], [2.62, 5.24, 16.42], [3.57, 6.59, 17.42], [1.66, 9.13, 17.42], [4.28, 9.13, 18.15], [0.95, 6.59, 18.15], [2.62, 7.86, 19.15], [0.0, 5.24, 19.15], [3.89, 6.19, 20.15], [1.35, 9.52, 20.15], [1.3, 6.9, 20.79], [3.92, 8.88, 20.89], [2.47, 5.17, 21.83], [0.06, 7.94, 21.81], [1.26, 9.17, 22.87], [3.91, 6.78, 22.7], [1.28, 6.69, 23.31], [3.95, 9.21, 23.59], [4.9, 5.52, 24.27], [2.56, 7.97, 24.02], [1.79, 8.86, 25.63], [3.45, 6.83, 25.33], [4.13, 14.42, 7.26], [1.11, 11.78, 7.26], [2.62, 13.1, 8.26], [5.24, 10.48, 8.06], [3.88, 11.42, 9.11], [1.35, 14.78, 9.11], [1.39, 12.19, 10.02], [3.85, 14.02, 10.01], [2.62, 10.48, 10.92], [5.24, 13.1, 10.97], [0.95, 14.47, 11.93], [4.29, 11.72, 11.93], [1.66, 11.75, 12.69], [3.57, 14.45, 12.69], [0.0, 10.48, 13.69], [2.62, 13.1, 13.69], [1.27, 14.05, 14.69], [3.97, 12.14, 14.69], [3.97, 14.76, 15.42], [1.27, 11.43, 15.42], [0.0, 13.1, 16.42], [2.62, 10.48, 16.42], [3.57, 11.83, 17.42], [1.66, 14.37, 17.42], [4.28, 14.37, 18.15], [0.95, 11.83, 18.15], [2.62, 13.1, 19.15], [0.0, 10.48, 19.15], [3.89, 11.43, 20.15], [1.35, 14.76, 20.15], [1.48, 12.33, 21.14], [3.95, 14.03, 20.91], [2.81, 10.64, 21.94], [5.24, 13.24, 22.12], [0.86, 14.79, 22.89], [4.76, 11.56, 22.9], [2.25, 11.46, 23.99], [3.72, 14.05, 23.67], [0.3, 10.32, 24.74], [2.74, 13.0, 25.11], [1.82, 14.75, 25.37], [0.55, 12.4, 25.49], [1.48, 0.41, 46.5], [3.8, 8.27, 46.5], [1.0, 3.15, 45.89], [4.29, 11.01, 45.89], [2.25, 1.78, 45.63], [3.04, 9.64, 45.63], [0.14, 7.51, 45.54], [5.14, 15.37, 45.54], [1.66, 6.22, 45.71], [3.62, 14.08, 45.71], [4.16, 1.4, 45.37], [1.13, 9.26, 45.37], [1.85, 11.72, 44.79], [3.44, 3.86, 44.78], [2.5, 5.55, 44.3], [2.79, 13.4, 44.3], [4.2, 6.49, 44.23], [1.08, 14.35, 44.23], [3.76, 9.42, 43.93], [1.53, 1.55, 43.93], [0.22, 10.82, 44.19], [5.06, 2.96, 44.19], [0.82, 4.5, 43.55], [4.47, 12.36, 43.55], [3.75, 14.87, 43.15], [1.54, 7.01, 43.16], [0.88, 10.01, 42.67], [4.41, 2.15, 42.66], [2.61, 8.82, 42.36], [2.68, 0.96, 42.36], [0.13, 14.17, 42.37], [5.15, 6.31, 42.37], [1.86, 12.96, 42.24], [3.43, 5.11, 42.24], [0.88, 15.68, 41.73], [4.41, 7.82, 41.73], [1.82, 2.63, 41.36], [3.46, 10.49, 41.36], [0.85, 5.4, 40.92], [4.43, 13.27, 40.92], [2.61, 4.14, 40.76], [2.67, 12.0, 40.76], [0.04, 9.54, 40.74], [0.01, 1.68, 40.74], [1.8, 8.35, 40.57], [3.49, 0.49, 40.57], [4.27, 3.5, 40.06], [1.02, 11.36, 40.06], [1.78, 13.86, 39.61], [3.51, 6.0, 39.6], [2.64, 7.67, 39.11], [2.65, 15.52, 39.11], [4.28, 8.71, 39.09], [1.0, 0.85, 39.09], [3.62, 11.83, 38.94], [1.66, 3.97, 38.94], [0.03, 12.87, 38.92], [0.02, 5.01, 38.92], [0.89, 6.68, 38.43], [4.39, 14.53, 38.42], [3.63, 1.32, 37.97], [1.65, 9.18, 37.97], [0.87, 12.18, 37.46], [4.42, 4.32, 37.46], [2.63, 11.0, 37.29], [2.65, 3.14, 37.29], [0.05, 0.68, 37.27], [5.23, 8.54, 37.27], [1.81, 15.13, 37.11], [3.47, 7.27, 37.11], [0.86, 2.17, 36.65], [4.43, 10.03, 36.64], [1.81, 4.83, 36.25], [3.48, 12.69, 36.25], [0.85, 7.59, 35.79], [4.43, 15.45, 35.79], [2.61, 6.32, 35.63], [2.67, 14.18, 35.63], [0.04, 11.72, 35.61], [0.01, 3.86, 35.61], [1.8, 10.54, 35.44], [3.49, 2.68, 35.44], [4.27, 5.68, 34.93], [1.02, 13.54, 34.93], [1.78, 0.33, 34.47], [3.51, 8.18, 34.47], [2.64, 9.85, 33.98], [2.65, 1.99, 33.98], [4.28, 10.89, 33.95], [1.0, 3.03, 33.96], [3.62, 14.01, 33.81], [1.66, 6.15, 33.81], [0.03, 15.05, 33.79], [0.02, 7.19, 33.79], [0.89, 8.86, 33.3], [4.39, 1.0, 33.29], [3.63, 3.5, 32.84], [1.65, 11.36, 32.84], [0.87, 14.36, 32.33], [4.42, 6.51, 32.32], [2.63, 13.18, 32.15], [2.65, 5.32, 32.16], [0.05, 2.86, 32.14], [5.23, 10.72, 32.14], [1.81, 1.59, 31.98], [3.47, 9.45, 31.98], [0.85, 4.37, 31.55], [4.44, 12.23, 31.55], [1.81, 7.07, 31.1], [3.47, 14.88, 31.13], [0.84, 9.79, 30.63], [4.43, 1.89, 30.69], [2.56, 8.58, 30.45], [2.7, 0.67, 30.51], [0.04, 13.9, 30.53], [5.23, 6.06, 30.52], [1.79, 12.69, 30.27], [3.5, 4.87, 30.34], [4.22, 7.92, 29.71], [1.03, 0.0, 29.78], [1.81, 2.48, 29.39], [3.44, 10.42, 29.23], [2.49, 12.02, 28.72], [2.77, 4.1, 28.84], [4.21, 13.18, 28.95], [1.09, 5.29, 28.97], [3.63, 0.52, 28.67], [1.62, 8.37, 28.58], [0.1, 1.46, 28.66], [5.17, 9.36, 28.55], [0.8, 11.1, 28.04], [4.46, 3.18, 28.27], [3.69, 5.63, 27.75], [1.57, 13.64, 27.76], [0.85, 0.93, 27.13], [4.37, 8.82, 27.06], [2.58, 15.57, 27.0], [2.62, 7.46, 26.98], [0.22, 4.97, 27.29], [5.03, 13.14, 27.24], [1.82, 3.78, 26.99], [3.45, 12.0, 26.74], [0.86, 6.31, 26.28], [4.29, 14.59, 26.46]], "relaxed_positions_A": [[4.13, 3.94, 7.26], [1.11, 1.3, 7.26], [2.62, 2.62, 8.26], [5.24, 0.0, 8.06], [3.88, 0.94, 9.11], [1.35, 4.3, 9.11], [1.39, 1.71, 10.02], [3.85, 3.54, 10.01], [2.62, 0.0, 10.92], [5.24, 2.62, 10.97], [0.95, 4.0, 11.93], [4.29, 1.24, 11.93], [1.66, 1.27, 12.69], [3.57, 3.97, 12.69], [0.0, 0.0, 13.69], [2.62, 2.62, 13.69], [1.27, 3.57, 14.69], [3.97, 1.66, 14.69], [3.97, 4.28, 15.42], [1.27, 0.95, 15.42], [0.0, 2.62, 16.42], [2.62, 0.0, 16.42], [3.57, 1.35, 17.42], [1.66, 3.89, 17.42], [4.28, 3.89, 18.15], [0.95, 1.35, 18.15], [2.62, 2.62, 19.15], [0.0, 0.0, 19.15], [3.89, 0.95, 20.15], [1.35, 4.28, 20.15], [1.36, 1.66, 21.04], [3.8, 3.49, 20.98], [2.66, 15.63, 21.89], [5.19, 2.53, 22.01], [0.51, 4.24, 22.67], [4.11, 1.25, 22.97], [1.27, 1.94, 24.08], [2.99, 4.25, 23.88], [5.18, 0.23, 24.76], [2.42, 2.97, 25.32], [4.74, 3.88, 25.71], [3.39, 1.32, 25.81], [4.13, 9.18, 7.26], [1.11, 6.54, 7.26], [2.62, 7.86, 8.26], [5.24, 5.24, 8.06], [3.88, 6.18, 9.11], [1.35, 9.54, 9.11], [1.39, 6.95, 10.02], [3.85, 8.78, 10.01], [2.62, 5.24, 10.92], [5.24, 7.86, 10.97], [0.95, 9.24, 11.93], [4.29, 6.48, 11.93], [1.66, 6.51, 12.69], [3.57, 9.21, 12.69], [0.0, 5.24, 13.69], [2.62, 7.86, 13.69], [1.27, 8.81, 14.69], [3.97, 6.9, 14.69], [3.97, 9.52, 15.42], [1.27, 6.19, 15.42], [0.0, 7.86, 16.42], [2.62, 5.24, 16.42], [3.57, 6.59, 17.42], [1.66, 9.13, 17.42], [4.28, 9.13, 18.15], [0.95, 6.59, 18.15], [2.62, 7.86, 19.15], [0.0, 5.24, 19.15], [3.89, 6.19, 20.15], [1.35, 9.52, 20.15], [1.29, 6.9, 20.77], [3.92, 8.88, 20.87], [2.47, 5.17, 21.83], [0.06, 7.95, 21.81], [1.25, 9.18, 22.87], [3.9, 6.78, 22.68], [1.29, 6.69, 23.3], [3.95, 9.21, 23.57], [4.9, 5.52, 24.26], [2.55, 7.97, 24.0], [1.79, 8.86, 25.61], [3.44, 6.83, 25.3], [4.13, 14.42, 7.26], [1.11, 11.78, 7.26], [2.62, 13.1, 8.26], [5.24, 10.48, 8.06], [3.88, 11.42, 9.11], [1.35, 14.78, 9.11], [1.39, 12.19, 10.02], [3.85, 14.02, 10.01], [2.62, 10.48, 10.92], [5.24, 13.1, 10.97], [0.95, 14.47, 11.93], [4.29, 11.72, 11.93], [1.66, 11.75, 12.69], [3.57, 14.45, 12.69], [0.0, 10.48, 13.69], [2.62, 13.1, 13.69], [1.27, 14.05, 14.69], [3.97, 12.14, 14.69], [3.97, 14.76, 15.42], [1.27, 11.43, 15.42], [0.0, 13.1, 16.42], [2.62, 10.48, 16.42], [3.57, 11.83, 17.42], [1.66, 14.37, 17.42], [4.28, 14.37, 18.15], [0.95, 11.83, 18.15], [2.62, 13.1, 19.15], [0.0, 10.48, 19.15], [3.89, 11.43, 20.15], [1.35, 14.76, 20.15], [1.47, 12.32, 21.12], [3.95, 14.03, 20.89], [2.81, 10.64, 21.94], [5.23, 13.24, 22.12], [0.85, 14.8, 22.87], [4.75, 11.55, 22.9], [2.24, 11.45, 23.98], [3.7, 14.04, 23.63], [0.27, 10.31, 24.75], [2.74, 12.99, 25.09], [1.83, 14.75, 25.34], [0.55, 12.41, 25.46], [1.48, 0.41, 46.48], [3.8, 8.28, 46.48], [1.0, 3.16, 45.87], [4.29, 11.01, 45.87], [2.25, 1.78, 45.61], [3.04, 9.64, 45.61], [0.14, 7.52, 45.52], [5.14, 15.38, 45.52], [1.66, 6.22, 45.69], [3.62, 14.08, 45.69], [4.16, 1.41, 45.35], [1.13, 9.27, 45.35], [1.85, 11.72, 44.77], [3.44, 3.86, 44.76], [2.5, 5.55, 44.28], [2.79, 13.41, 44.28], [4.2, 6.5, 44.21], [1.08, 14.35, 44.21], [3.76, 9.42, 43.91], [1.53, 1.56, 43.91], [0.22, 10.82, 44.17], [5.06, 2.96, 44.17], [0.82, 4.5, 43.53], [4.47, 12.36, 43.53], [3.75, 14.88, 43.13], [1.54, 7.02, 43.14], [0.88, 10.01, 42.65], [4.41, 2.15, 42.64], [2.61, 8.82, 42.34], [2.68, 0.96, 42.34], [0.13, 14.17, 42.35], [5.15, 6.31, 42.35], [1.86, 12.97, 42.22], [3.43, 5.11, 42.22], [0.88, 15.68, 41.71], [4.41, 7.82, 41.71], [1.82, 2.64, 41.34], [3.46, 10.5, 41.34], [0.85, 5.41, 40.9], [4.43, 13.27, 40.9], [2.61, 4.14, 40.74], [2.67, 12.0, 40.74], [0.04, 9.54, 40.72], [0.01, 1.68, 40.72], [1.8, 8.36, 40.55], [3.49, 0.5, 40.55], [4.27, 3.51, 40.04], [1.02, 11.36, 40.04], [1.78, 13.87, 39.59], [3.51, 6.01, 39.58], [2.64, 7.67, 39.09], [2.65, 15.53, 39.09], [4.28, 8.71, 39.07], [1.0, 0.85, 39.07], [3.62, 11.83, 38.92], [1.66, 3.97, 38.92], [0.03, 12.87, 38.9], [0.02, 5.01, 38.9], [0.89, 6.68, 38.41], [4.39, 14.53, 38.4], [3.63, 1.32, 37.95], [1.65, 9.18, 37.95], [0.87, 12.18, 37.44], [4.42, 4.33, 37.44], [2.63, 11.0, 37.27], [2.66, 3.14, 37.27], [0.05, 0.68, 37.25], [5.23, 8.54, 37.25], [1.81, 15.13, 37.09], [3.47, 7.27, 37.09], [0.86, 2.18, 36.63], [4.43, 10.04, 36.62], [1.81, 4.83, 36.23], [3.48, 12.69, 36.23], [0.85, 7.59, 35.77], [4.43, 15.45, 35.77], [2.61, 6.33, 35.61], [2.67, 14.19, 35.61], [0.04, 11.73, 35.59], [0.01, 3.86, 35.59], [1.8, 10.54, 35.42], [3.49, 2.68, 35.42], [4.27, 5.69, 34.91], [1.02, 13.55, 34.91], [1.78, 0.33, 34.45], [3.51, 8.19, 34.45], [2.64, 9.85, 33.96], [2.65, 1.99, 33.96], [4.28, 10.9, 33.93], [1.0, 3.04, 33.94], [3.62, 14.01, 33.79], [1.66, 6.15, 33.79], [0.03, 15.06, 33.77], [0.02, 7.2, 33.77], [0.89, 8.86, 33.28], [4.39, 1.0, 33.27], [3.63, 3.5, 32.82], [1.65, 11.37, 32.82], [0.87, 14.37, 32.31], [4.42, 6.51, 32.3], [2.63, 13.18, 32.13], [2.66, 5.32, 32.14], [0.05, 2.86, 32.12], [5.23, 10.72, 32.12], [1.81, 1.59, 31.96], [3.47, 9.46, 31.96], [0.85, 4.37, 31.52], [4.44, 12.22, 31.52], [1.81, 7.08, 31.07], [3.47, 14.88, 31.11], [0.85, 9.8, 30.6], [4.43, 1.89, 30.67], [2.56, 8.59, 30.44], [2.71, 0.69, 30.48], [0.04, 13.91, 30.51], [5.24, 6.07, 30.5], [1.78, 12.68, 30.24], [3.51, 4.86, 30.32], [4.22, 7.94, 29.69], [1.03, 0.01, 29.75], [1.81, 2.49, 29.37], [3.45, 10.42, 29.21], [2.49, 12.03, 28.7], [2.77, 4.11, 28.82], [4.2, 13.16, 28.92], [1.1, 5.28, 28.94], [3.64, 0.53, 28.64], [1.62, 8.38, 28.56], [0.1, 1.47, 28.64], [5.17, 9.37, 28.53], [0.81, 11.1, 28.0], [4.46, 3.18, 28.25], [3.69, 5.64, 27.73], [1.57, 13.64, 27.73], [0.85, 0.94, 27.09], [4.38, 8.84, 27.03], [2.59, 15.57, 26.98], [2.63, 7.47, 26.97], [0.22, 4.97, 27.27], [5.03, 13.14, 27.21], [1.83, 3.78, 26.97], [3.46, 11.99, 26.71], [0.86, 6.31, 26.25], [4.3, 14.59, 26.43]], "largest_force_eV_per_A": 0.075}, "notes_on_the_results": {"warnings": ["In the slab of MgNb₂O₆, the elements' potentials have shifted from the bulk's by amounts that differ by 0.33 eV, and their mean places its edges.", "The joined cell has rearranged, moving an atom of F in CaZnF₄ by 1.8 Å, and another search could end elsewhere.", "The crystals have begun to react or mix, and the values include that. These atoms have lost at least half of their shortest bonds to their own crystal, and are bonded to the other: 1 F of CaZnF₄ (from Zn to Nb)."]}, "run_times": ["structure search with the learned potential PET-MAD and D3 (270 atoms): 1,244 s on 16 vCPUs (AMD EPYC).", "r²SCAN+rVV10 potentials and edges of a bulk crystal in our DFT code, 2 runs (12 to 36 atoms): 7 to 9 s each on 16 vCPUs (AMD EPYC).", "HSE06 band edges of a bulk crystal in our DFT code (12 atoms): 11 s on 16 vCPUs (AMD EPYC).", "HSE06 band edges of a bulk crystal in our DFT code (36 atoms): 15 s on 60 vCPUs (AMD EPYC).", "r²SCAN+rVV10 relaxation of a slab in our DFT code, 3 runs (126 to 270 atoms): 68 to 1,362 s each on 16 vCPUs (AMD EPYC, Intel Xeon).", "r²SCAN+rVV10 single point of a slab in our DFT code, 3 runs (126 to 270 atoms): 61 to 469 s each on 16 vCPUs (AMD EPYC, Intel Xeon)."]}